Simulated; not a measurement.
{"formula": "TaW3Mo8", "space_group": "Immm", "property": "orbital make-up of the electronic states", "method": {"name": "r²SCAN, with Löwdin's projections of the states", "program": "our DFT code", "known_error": "In our tests on 61 crystals, our DFT code and VASP agreed within 0.05 eV on a centre and 1 point on a share nine times in ten, but another choice of orbitals often changes a share by 10 to 60% of itself, and typically moves a centre by 0.1 eV, or by 0.3 for an early metal's d and 0.7 for a metal's p."}, "notes": ["Our DFT code projects the states on free atoms' orbitals, made orthogonal by Löwdin's method, and our own script averages over energy, so counts and shares are approximate.", "A shell's centre is the mean energy of the middle 80% of its filled states, over all its element's atoms, and its marks are the means around their 10% and 90% points. Its count includes its share of the bonds, so a formally empty shell has one too.", "Energies are from the Fermi level, and states are counted down to −17 eV. A shell may have gaps between its marks, so its centre is a mean and needn't be a level. Weight in a distant band can pull a mark far out, and the centre too.", "Densities of states are of both spins, and are converged to about 5%, except beside narrow peaks and in dips. Those at the Fermi level are averaged over about 0.1 eV, so beside a steep edge they take in its tail.", "The rest of the states lies in shells that aren't named, such as most elements' outer s, or in no orbital, as between the atoms. Most metals' empty p shells aren't projected on, so their neighbours' counts and shares take in part of that weight.", "These states are calculated without spin–orbit coupling, which would split Ta 5d and W 5d."], "caution": "The crystal's structure or ground state is in some doubt; see the notes after the results.", "structure": {"cell": {"a": 4.471, "b": 8.958, "c": 9.509}, "sites": [["Ta", "2a", 0, 0, 0], ["W", "2d", 0.5, 0, 0.5], ["W", "4h", 0, 0.2493, 0.5], ["Mo", "4i", 0, 0, 0.3333], ["Mo", "4j", 0.5, 0, 0.1692], ["Mo", "8l", 0, 0.2518, 0.1676]], "relaxed_in": "r²SCAN", "starting_structure": "a guess, made by putting other elements into another crystal's structure, and relaxing or resizing it with learned potentials"}, "values": {"filled_shells": {"Ta 5d": {"electrons_per_atom": 3.9, "centre_eV": -2.73, "lower_mark_eV": -4.8, "upper_mark_eV": -1.0}, "W 5d": {"electrons_per_atom": 4.8, "centre_eV": -3.02, "lower_mark_eV": -4.9, "upper_mark_eV": -1.1}, "Mo 4d": {"electrons_per_atom": 5.2, "centre_eV": -2.91, "lower_mark_eV": -4.9, "upper_mark_eV": -1.1}}, "states_at_the_fermi_level_per_eV_per_atom": 0.47, "mean_states_per_eV_per_atom_in_ranges_from_the_fermi_level": {"−1.5 to 0 eV": 0.62, "−0.3 to 0 eV": 0.45, "0 to 0.3 eV": 0.53, "0 to 1.5 eV": 0.77}, "shares_at_the_fermi_level_percent": {"Mo 4d": 59, "W 5d": 21, "Ta 5d": 6, "the rest": 14}, "states_at_the_fermi_level_per_eV_per_atom_of_its_element": {"Ta 5d": 0.34, "W 5d": 0.39, "Mo 4d": 0.42}}, "ground_state": {"method": "r²SCAN", "program": "our DFT code", "energy_above_hull_meV_per_atom": 3, "magnetic_order": "none"}, "notes_on_the_results": {"notes": ["Within 1.5 eV of the Fermi level the density of states, per eV and atom and averaged over about 0.1 eV, is highest (1.36) at the lower end of that range. Within 1.5 eV of the Fermi level it is lowest (0.41) at −0.70 eV.", "The remaining notes are on the crystal's structure and ground state.", "Learned potentials relaxed some other structures of this formula and put them higher, and DFT didn't calculate them, so one may still be lower."]}, "run_times": {"this_property": ["Our DFT code, r²SCAN single point with density of states (12 atoms, 9×9×9 k-mesh, 16×16×16 k-mesh for the density of states): 70 s on 16 vCPUs (AMD EPYC)."]}}